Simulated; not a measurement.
{"formula": "Gd2I5", "space_group": "P2_1/m", "property": "magnetic ordering temperature, exchange couplings and magnons", "method": {"name": "r²SCAN+rVV10 fit to collinear orders' energies, with a classical Monte Carlo", "program": "The DFT code and UppASD 6.0.2", "known_error": "Our tests had too few crystals with such spins to give its error."}, "notes": ["These values belong to the calculated collinear order, which may well not be the real one, and another order would have others.", "The couplings are from the energies of collinear orders, with the relaxed crystal held. 19 runs were made, in cells of up to 28 atoms. The k-meshes have 18 to 36 points.", "The Curie–Weiss temperature is much rougher than an ordering temperature, and can have the wrong sign where couplings compete.", "A coupling's neighbours are the number of such pairs that an atom of its first site has, on average.", "The model leaves out the spins' dipolar energy, which matters where they order at a few kelvin.", "An element's sites are numbered as they come in the structure.", "The values leave out spin–orbit coupling.", "The remaining notes are on the crystal's structure and ground state.", "The ground state's two gaps alone don't show whether spin–orbit coupling has inverted the bands.", "With spin–orbit coupling a gap in r²SCAN+rVV10 is usually too narrow, unless the bands are inverted, so it needn't be nearer the real one than the gap without.", "r²SCAN+rVV10 can choose the wrong magnetic order, or give one to a crystal that really has none."], "caution": "Some of these results are doubtful; see the notes after them.", "values": {"curie_temperature_K": 58, "mean_field_temperature_K": 324, "curie_weiss_temperature_K": 316, "model_keeps_the_order": true, "magnon_bandwidth_meV": 41, "mean_spins_with_what_they_induce_μB": {"Gd1": 7.0, "Gd2": 8.0}, "chief_couplings": [{"pair": "Gd1–Gd1", "distance_Å": 4.2, "neighbours": 2, "J_meV": 7.3}, {"pair": "Gd2–Gd2", "distance_Å": 4.2, "neighbours": 2, "J_meV": -1.2}, {"pair": "Gd2–Gd2", "distance_Å": 5.24, "neighbours": 2, "J_meV": 1.0}, {"pair": "Gd1–Gd2", "distance_Å": 4.3, "neighbours": 2, "J_meV": 37.6}, {"pair": "Gd1–Gd2", "distance_Å": 6.98, "neighbours": 2, "J_meV": 0.5}]}, "structure": {"cell": {"a": 8.728, "b": 4.204, "c": 14.302, "beta": 91.33}, "sites": [["Gd", "2e", 0.102, 0.25, 0.153], ["Gd", "2e", 0.5891, 0.25, 0.6599], ["I", "2e", 0.1407, 0.25, 0.9254], ["I", "2e", 0.3101, 0.25, 0.4887], ["I", "2e", 0.646, 0.25, 0.2799], ["I", "2e", 0.64, 0.25, 0.8815], ["I", "2e", 0.9485, 0.25, 0.6862]], "relaxed_in": "r²SCAN+rVV10", "starting_structure": "a guess, made by putting other elements into another crystal's structure, and relaxing or resizing it with learned potentials"}, "ground_state": {"method": "r²SCAN+rVV10", "program": "dft", "energy_above_hull_meV_per_atom": 9, "magnetic_order": "ferromagnetic", "kind_of_order_is_decided_in_this_method": false}, "notes_on_the_results": {"notes": ["They are fitted to E = −Σ J e·e over pairs of unit vectors, so a positive J favours parallel spins. There are 7 couplings, out to 8.3 Å, which take in those of longer bonds. Of the couplings, 2 are too small to tell from none, and taken as none. The fit has no separate term for 3 bonds within that reach, the shortest at 7.34 Å, so their couplings are either missing or taken in by others. The model lacks a coupling between spins two steps apart along a row of neighbours, at 8.4 Å, which no order in a merely doubled cell can show. The fit misses the energies by 0.37 meV per spin, where those energies span 78 meV per spin.", "All of one atom's couplings add up to: Gd1 +90.8, Gd2 +75.8 meV.", "In the model this order is stable against every small turn, so no spiral, canting or other order lies lower. But the coupling that the model lacks, two steps along a row, can turn such an order into a spiral, and usually lowers the ordering temperature. So a spiral isn't ruled out for the crystal.", "In one direction its order has next to no stiffness, since its layers or chains are hardly coupled or since couplings cancel, and a lone layer or chain of such spins never quite orders. So the Monte Carlo's figure is only an estimate: the temperature at which the order spreads across the finite sample that was simulated, or across one of its layers. Whether and where the real crystal orders would depend on its anisotropy and on quantum fluctuations, which are left out.", "The magnons are from linear spin-wave theory without anisotropy, and some spins twist almost freely, at least in one direction, so no stiffness is given for the long waves.", "With the same couplings, quantum spins that all had one S would have mean-field and Curie–Weiss temperatures (S + 1)/S times as large as these classical ones. But the model's moments differ in size, and if the real spins do too, no such factor holds.", "The remaining notes are on the crystal's structure and ground state.", "The crystal's relaxation moved far from the starting structure.", "The magnetic order is undecided, since the lowest states are too close to rank with confidence.", "In r²SCAN+rVV10, a gap as narrow as this crystal's is often half the real one, or less."]}, "run_times": {"this_property": ["r²SCAN+rVV10 single point, 19 runs (spin-polarised): from 11 s (28 atoms, 21 k-points) to 88 s (28 atoms, 18 k-points) on 16 vCPUs, summing to 12 min.", "UppASD, classical Heisenberg Monte Carlo temperature scan with the model's ground state and spin waves (4 spins and 14 couplings per cell, supercells of some thousands of spins): 16 s on 16 vCPUs (Intel Xeon).", "Together these used 3.2 vCPU-hours."]}}